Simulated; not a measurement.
{"series": "Adsorption of C4F6 on hydroxylated (0001) faces of semiconductors", "what_changes": "the compound", "about": "These values are gathered from the members' own records, and the series may have further members that aren't given here. A pair of members is compared in the methods that have both. The methods disagree on it if two put it in opposite orders, each by more than any stated margin, and it's otherwise too close to tell if one is within that margin. Signs are counted likewise. A percentage is null where the mean size is within the margin. Agreement between methods doesn't show that they're right.", "quantities": [{"quantity": "adsorption energy, in eV", "methods_and_checks": ["Plane-wave PAW DFT, with one adsorbate in a periodic slab's cell. A learned potential proposed the poses, r²SCAN+rVV10 relaxed the best, and the other functionals took its lowest structure, which they relaxed again on metals and left as it was elsewhere, so another form may be lower in them. Each value is for the lowest structure found in which the adsorbate stays whole, counted from the clean slab and the free adsorbate, and is negative for binding. A member that reacted in every start, or in effect in its lowest structure, is missing. Reactions weren't searched for and no barrier was calculated, so a member with no remark on a lower product may be only metastable too. Members can also differ in their cell, as each one's coverage shows, and unlike surfaces in their slab's thickness and in how fully they're ended."], "members": [{"member": "4H-SiC(0001), with one OH on each top Si atom", "note": "1.0 per nm²; no bond to the surface; its class is unchecked against measurements", "r²SCAN+rVV10": -0.51, "rev-vdW-DF2": -0.35, "RPBE-D3": -0.3, "HSE06-D3": -0.36, "ωB97M-V": -0.46}, {"member": "GaN(0001), with OH on three in four of the top Ga atoms and H₂O on the rest", "note": "1.0 per nm²; no bond to the surface; counted from a metastable form of the clean slab; the search also met a lower product of a reaction, at -2.95 eV in r²SCAN+rVV10; its class is unchecked against measurements", "r²SCAN+rVV10": -0.51, "rev-vdW-DF2": -0.33, "RPBE-D3": -0.28, "HSE06-D3": -0.35, "ωB97M-V": -0.45}, {"member": "hydroxylated wurtzite ZnO(0001), with 5.6 bridging OH per nm²", "note": "0.9 per nm²; C bonded to the surface's O at 1.31 Å, hydrogen-bonded, with 6 Zn–O and 1 O–H bonds of the slab opened; its class is unchecked against measurements", "r²SCAN+rVV10": -2.6, "rev-vdW-DF2": -2.25, "RPBE-D3": -2.15, "HSE06-D3": -2.51, "ωB97M-V": -2.59}], "agreement": {"margin": 0.05, "all methods": {"on_each_member's_sign": {"agree": 3, "disagree": 0}, "on_each_pair's_order": {"agree": 2, "disagree": 0, "too_close_to_tell": 1}}, "rev-vdW-DF2 against r²SCAN+rVV10": {"on_each_member's_sign": {"agree": 3, "disagree": 0}, "on_each_pair's_order": {"agree": 2, "disagree": 0, "too_close_to_tell": 1}, "mean_difference": 0.23, "mean_absolute_difference_as_percent_of_the_mean_size": 19.1, "mean_absolute_difference_in_changes_between_members_as_percent_of_their_mean_size": 9.1}, "RPBE-D3 against r²SCAN+rVV10": {"on_each_member's_sign": {"agree": 3, "disagree": 0}, "on_each_pair's_order": {"agree": 2, "disagree": 0, "too_close_to_tell": 1}, "mean_difference": 0.297, "mean_absolute_difference_as_percent_of_the_mean_size": 24.6, "mean_absolute_difference_in_changes_between_members_as_percent_of_their_mean_size": 11.5}, "HSE06-D3 against r²SCAN+rVV10": {"on_each_member's_sign": {"agree": 3, "disagree": 0}, "on_each_pair's_order": {"agree": 2, "disagree": 0, "too_close_to_tell": 1}, "mean_difference": 0.133, "mean_absolute_difference_as_percent_of_the_mean_size": 11.0, "mean_absolute_difference_in_changes_between_members_as_percent_of_their_mean_size": 3.3}, "ωB97M-V against r²SCAN+rVV10": {"on_each_member's_sign": {"agree": 3, "disagree": 0}, "on_each_pair's_order": {"agree": 2, "disagree": 0, "too_close_to_tell": 1}, "mean_difference": 0.04, "mean_absolute_difference_as_percent_of_the_mean_size": 3.3, "mean_absolute_difference_in_changes_between_members_as_percent_of_their_mean_size": 2.4}}}]}